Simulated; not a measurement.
{"series": "Reactions with SiHCl in the gas: insertion, at a precursor's CH3", "what_changes": "the precursor, which may be a fragment of one or the product of its earlier exchanges, and may never have been made", "about": "These values are gathered from the members' own records, and the series may have further members that aren't given here. A pair of members is compared in the methods that have both. The methods disagree on it if two put it in opposite orders, each by more than any stated margin, and it's otherwise too close to tell if one is within that margin. Signs are counted likewise. A percentage is null where the mean size is within the margin. Agreement between methods doesn't show that they're right.", "quantities": [{"quantity": "the reaction's enthalpy at 298 K, in kJ/mol", "methods_and_checks": ["Single points in def2-TZVPD in PySCF, on ωB97X-D3(BJ) structures (or in a few cases ωB97X-V's) that the learned potential OrbMol-v2 proposed, with harmonic thermal terms. Each is one reaction of free molecules in the gas, which was listed by rule, and the pair may react faster in another way. Against measurements on small molecules, ωB97M-V missed three of our five marks. Its reaction enthalpies are off by 7 kJ/mol on average (8%) in 27 cases with no transition metal, which passed, and by 20 (24%) in 14 with one, which missed. Its 16 rates of abstraction are off threefold on average, which passed. Its 12 other rates are off twentyfold, and their changes between like cases by 106%, which missed. The worst are its only two of transition metals: Ti(NMe2)4 with NH3 is ten million times too slow, for no known reason, and Fe(CO)4 with H2, which changes spin, 20,000 times too fast. Its 20 activation energies are off by 7 kJ/mol (42%), which missed. In that order CCSD(T), which lacks that Ti case, is off by 6%, 16%, elevenfold, eightfold and 21%. Four more cases have no calculated rate. Nearly all the rates are of silanes and germanes, and none is of Mo, W, Ru, Rh or Ir, nor of an exchange between centres, a silylation, an addition to an oxo or a transfer of O."], "members": [{"member": "Al(CH3)2Cl + SiHCl → Al(SiHClCH3)(CH3)Cl", "note": "Its own record has doubts.", "ωB97M-V": -175.1, "PW6B95-D3(BJ)": -188.7, "PBE0-D3(BJ)": -205.7, "r²SCAN-D4": -203.8}, {"member": "Al(CH3)3 + SiHCl → Al(SiHClCH3)(CH3)2", "note": "Its own record has doubts.", "ωB97M-V": -180.9, "PW6B95-D3(BJ)": -195.5, "PBE0-D3(BJ)": -208.3, "r²SCAN-D4": -209.3}, {"member": "Al(CH3CH(CH3)O)(CH3)2 + SiHCl → Al(CH3CH(CH3)O)(SiHClCH3)(CH3)", "note": "Its own record has doubts.", "ωB97M-V": -179.0, "PW6B95-D3(BJ)": -193.7, "PBE0-D3(BJ)": -209.0, "r²SCAN-D4": -207.0}, {"member": "AlH(CH3)2 + SiHCl → AlH(SiHClCH3)(CH3)", "note": "Its own record has doubts.", "ωB97M-V": -179.8, "PW6B95-D3(BJ)": -194.7, "PBE0-D3(BJ)": -207.6, "r²SCAN-D4": -209.0}, {"member": "B(CH3)3 + SiHCl → CH3B(CH3)SiHClCH3", "note": "Its own record has doubts.", "ωB97M-V": -161.6, "PW6B95-D3(BJ)": -169.0, "PBE0-D3(BJ)": -184.5, "r²SCAN-D4": -187.4}, {"member": "Ga(CH3)3 + SiHCl → Ga(SiHClCH3)(CH3)2", "note": "Its own record has doubts.", "ωB97M-V": -205.3, "PW6B95-D3(BJ)": -215.0, "PBE0-D3(BJ)": -230.1, "r²SCAN-D4": -232.3}, {"member": "In(CH3)3 + SiHCl → In(SiHClCH3)(CH3)2", "note": "Its own record has doubts.", "ωB97M-V": -228.2, "PW6B95-D3(BJ)": -237.6, "PBE0-D3(BJ)": -252.5, "r²SCAN-D4": -254.7}, {"member": "Pt(CH3)2(CO)2 + SiHCl → Pt(SiHClCH3)(CH3)(CO)2", "note": "Its own record has doubts.", "ωB97M-V": -288.3, "PW6B95-D3(BJ)": -290.0, "PBE0-D3(BJ)": -300.9, "r²SCAN-D4": -299.2}, {"member": "Pt(CH3)2(cod) + SiHCl → Pt(SiHClCH3)(CH3)(cod) (cod is 1,5-cyclooctadiene, C8H12)", "note": "Its own record has doubts.", "ωB97M-V": -302.7, "PW6B95-D3(BJ)": -307.6, "PBE0-D3(BJ)": -316.7, "r²SCAN-D4": -316.2}, {"member": "Pt(CH3)3Cp + SiHCl → Pt(SiHClCH3)(CH3)2Cp (Cp is cyclopentadienyl, C5H5)", "note": "Its own record has doubts.", "ωB97M-V": -332.9, "PW6B95-D3(BJ)": -334.5, "PBE0-D3(BJ)": -347.6, "r²SCAN-D4": -347.6}, {"member": "Pt(MeCp)(CH3)3 + SiHCl → Pt(SiHClCH3)(MeCp)(CH3)2 (MeCp is methylcyclopentadienyl, C6H7)", "note": "Its own record has doubts.", "ωB97M-V": -332.4, "PW6B95-D3(BJ)": -334.0, "PBE0-D3(BJ)": -347.5, "r²SCAN-D4": -347.3}, {"member": "Si(CH3)3(N(CH3)2) + SiHCl → CH3N(CH3)Si(CH3)2SiHClCH3", "note": "Its own record has doubts.", "ωB97M-V": -177.8, "PW6B95-D3(BJ)": -191.7, "PBE0-D3(BJ)": -207.5, "r²SCAN-D4": -207.1}, {"member": "Si(CH3)4 + SiHCl → CH3SiHClSi(CH3)2CH3", "note": "Its own record has doubts.", "ωB97M-V": -178.3, "PW6B95-D3(BJ)": -191.0, "PBE0-D3(BJ)": -207.9, "r²SCAN-D4": -207.1}, {"member": "SiCl(CH3)3 + SiHCl → CH3SiHClSiCl(CH3)CH3", "note": "Its own record has doubts.", "ωB97M-V": -173.8, "PW6B95-D3(BJ)": -186.6, "PBE0-D3(BJ)": -203.3, "r²SCAN-D4": -202.7}, {"member": "SiH(CH3)3 + SiHCl → CH3SiH(CH3)SiHClCH3", "note": "Its own record has doubts.", "ωB97M-V": -180.4, "PW6B95-D3(BJ)": -192.4, "PBE0-D3(BJ)": -209.4, "r²SCAN-D4": -209.4}, {"member": "Sn(CH3)4 + SiHCl → Sn(SiHClCH3)(CH3)3", "note": "Its own record has doubts.", "ωB97M-V": -223.1, "PW6B95-D3(BJ)": -232.8, "PBE0-D3(BJ)": -248.4, "r²SCAN-D4": -249.8}, {"member": "Ta(CH3)3Cl2 + SiHCl → Ta(SiHClCH3)(CH3)2Cl2", "note": "Its own record has doubts.", "ωB97M-V": -199.2, "PW6B95-D3(BJ)": -212.3, "PBE0-D3(BJ)": -221.5, "r²SCAN-D4": -220.0}], "agreement": {"margin": 4.0, "all methods": {"on_each_member's_sign": {"agree": 17, "disagree": 0}, "on_each_pair's_order": {"agree": 111, "disagree": 0, "too_close_to_tell": 25}}, "PW6B95-D3(BJ) against ωB97M-V": {"on_each_member's_sign": {"agree": 17, "disagree": 0}, "on_each_pair's_order": {"agree": 113, "disagree": 0, "too_close_to_tell": 23}, "mean_difference": -9.9, "mean_absolute_difference_as_percent_of_the_mean_size": 4.6, "mean_absolute_difference_in_changes_between_members_as_percent_of_their_mean_size": 8.7}, "PBE0-D3(BJ) against ωB97M-V": {"on_each_member's_sign": {"agree": 17, "disagree": 0}, "on_each_pair's_order": {"agree": 112, "disagree": 0, "too_close_to_tell": 24}, "mean_difference": -24.1, "mean_absolute_difference_as_percent_of_the_mean_size": 11.1, "mean_absolute_difference_in_changes_between_members_as_percent_of_their_mean_size": 11.3}, "r²SCAN-D4 against ωB97M-V": {"on_each_member's_sign": {"agree": 17, "disagree": 0}, "on_each_pair's_order": {"agree": 115, "disagree": 0, "too_close_to_tell": 21}, "mean_difference": -24.2, "mean_absolute_difference_as_percent_of_the_mean_size": 11.1, "mean_absolute_difference_in_changes_between_members_as_percent_of_their_mean_size": 10.9}}}, {"quantity": "the enthalpy of the fastest path's highest saddle over the free reactants at 298 K, in kJ/mol", "methods_and_checks": ["Single points in def2-TZVPD in PySCF, on ωB97X-D3(BJ) structures (or in a few cases ωB97X-V's) that the learned potential OrbMol-v2 proposed, with harmonic thermal terms. Each is one reaction of free molecules in the gas, which was listed by rule, and the pair may react faster in another way. Against measurements on small molecules, ωB97M-V missed three of our five marks. Its reaction enthalpies are off by 7 kJ/mol on average (8%) in 27 cases with no transition metal, which passed, and by 20 (24%) in 14 with one, which missed. Its 16 rates of abstraction are off threefold on average, which passed. Its 12 other rates are off twentyfold, and their changes between like cases by 106%, which missed. The worst are its only two of transition metals: Ti(NMe2)4 with NH3 is ten million times too slow, for no known reason, and Fe(CO)4 with H2, which changes spin, 20,000 times too fast. Its 20 activation energies are off by 7 kJ/mol (42%), which missed. In that order CCSD(T), which lacks that Ti case, is off by 6%, 16%, elevenfold, eightfold and 21%. Four more cases have no calculated rate. Nearly all the rates are of silanes and germanes, and none is of Mo, W, Ru, Rh or Ir, nor of an exchange between centres, a silylation, an addition to an oxo or a transfer of O."], "members": [{"member": "Pt(MeCp)(CH3)3 + SiHCl → Pt(SiHClCH3)(MeCp)(CH3)2 (MeCp is methylcyclopentadienyl, C6H7)", "note": "Its own record has doubts.", "ωB97M-V": 17.4, "PW6B95-D3(BJ)": -7.7, "PBE0-D3(BJ)": -13.1, "r²SCAN-D4": -23.3}, {"member": "Si(CH3)3(N(CH3)2) + SiHCl → CH3N(CH3)Si(CH3)2SiHClCH3", "note": "Its own record has doubts.", "ωB97M-V": 50.9, "PW6B95-D3(BJ)": 34.7, "PBE0-D3(BJ)": 26.0, "r²SCAN-D4": 24.1}, {"member": "Si(CH3)4 + SiHCl → CH3SiHClSi(CH3)2CH3", "note": "Its own record has doubts.", "ωB97M-V": 70.8, "PW6B95-D3(BJ)": 55.4, "PBE0-D3(BJ)": 44.8, "r²SCAN-D4": 42.8}, {"member": "SiCl(CH3)3 + SiHCl → CH3SiHClSiCl(CH3)CH3", "note": "Its own record has doubts.", "ωB97M-V": 68.0, "PW6B95-D3(BJ)": 50.6, "PBE0-D3(BJ)": 39.0, "r²SCAN-D4": 37.7}, {"member": "SiH(CH3)3 + SiHCl → CH3SiH(CH3)SiHClCH3", "note": "Its own record has doubts.", "ωB97M-V": 71.7, "PW6B95-D3(BJ)": 55.9, "PBE0-D3(BJ)": 44.6, "r²SCAN-D4": 41.7}, {"member": "Sn(CH3)4 + SiHCl → Sn(SiHClCH3)(CH3)3", "note": "Its own record has doubts.", "ωB97M-V": 19.5, "PW6B95-D3(BJ)": 5.2, "PBE0-D3(BJ)": -3.4, "r²SCAN-D4": -8.6}], "agreement": {"margin": 4.0, "all methods": {"on_each_member's_sign": {"agree": 4, "disagree": 2}, "on_each_pair's_order": {"agree": 11, "disagree": 0, "too_close_to_tell": 4}}, "PW6B95-D3(BJ) against ωB97M-V": {"on_each_member's_sign": {"agree": 5, "disagree": 1}, "on_each_pair's_order": {"agree": 11, "disagree": 0, "too_close_to_tell": 4}, "mean_difference": -17.4, "mean_absolute_difference_as_percent_of_the_mean_size": 34.9, "mean_absolute_difference_in_changes_between_members_as_percent_of_their_mean_size": 13.6}, "PBE0-D3(BJ) against ωB97M-V": {"on_each_member's_sign": {"agree": 4, "disagree": 1, "too_close_to_tell": 1}, "on_each_pair's_order": {"agree": 11, "disagree": 0, "too_close_to_tell": 4}, "mean_difference": -26.7, "mean_absolute_difference_as_percent_of_the_mean_size": 53.8, "mean_absolute_difference_in_changes_between_members_as_percent_of_their_mean_size": 11.6}, "r²SCAN-D4 against ωB97M-V": {"on_each_member's_sign": {"agree": 4, "disagree": 2}, "on_each_pair's_order": {"agree": 11, "disagree": 0, "too_close_to_tell": 4}, "mean_difference": -30.7, "mean_absolute_difference_as_percent_of_the_mean_size": 61.6, "mean_absolute_difference_in_changes_between_members_as_percent_of_their_mean_size": 17.7}}}]}